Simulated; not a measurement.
{"formula": "LaHo2TaO7", "space_group": "Cmcm", "property": "Bader charges", "method": {"name": "r²SCAN, with Bader's analysis of the density", "program": "our DFT code", "known_error": "In our tests on ten compounds of lanthanides with 4f in the core, our DFT code's charge on the lanthanide was 0.03 to 0.08 e higher than VASP's, and no other element's differed by more."}, "notes": ["Sites are numbered by element in the order of the structure's list, and are given only where an element's atoms differ by 0.05 e or more.", "A Bader charge is not an oxidation state: in a salt it's usually smaller, and in an alloy it also counts how the atoms share the space.", "Our own script averages the atoms' charges, and gives any maximum of the density on a bond between two like atoms of a non-metal or metalloid to those atoms.", "The values leave out spin–orbit coupling.", "The remaining notes are on the crystal's structure and ground state.", "Ho is calculated as trivalent, with its 4f electrons held in the core, so their moment and levels are left out. Its PAW file is pslibrary's, regenerated with an added f projector that was set by agreement with VASP.", "The gap in r²SCAN is usually too narrow, but the 4f levels that are left out, above all Pr's and Tb's, can really lie inside a wide gap, and make the real one narrower still.", "With spin–orbit coupling a gap in r²SCAN is usually too narrow, so it needn't be nearer the real one than the gap without.", "The ground state's values with spin–orbit coupling are our DFT code's without it, plus the changes that VASP finds in r²SCAN, since our DFT code can't add it with our PAW files that hold 4f electrons in the core."], "caution": "The crystal's structure or ground state is in some doubt; see the notes after the results.", "values": {"mean_charges_e": {"La": 2.16, "Ho": 2.21, "Ta": 3.04, "O": -1.37}, "charges_of_unlike_sites_e": {"O1": -1.39, "O2": -1.36, "O3": -1.41, "O4": -1.36}, "mean_basin_volumes_Å3": {"La": 17.9, "Ho": 13.0, "Ta": 9.0, "O": 13.8}}, "structure": {"cell": {"a": 7.52, "b": 10.523, "c": 7.565}, "sites": [["La", "4a", 0, 0, 0], ["Ho", "8g", 0.2326, 0.2664, 0.25], ["Ta", "4b", 0, 0.5, 0], ["O", "4c", 0, 0.1456, 0.25], ["O", "4c", 0, 0.4357, 0.25], ["O", "4c", 0, 0.8601, 0.25], ["O", "16h", 0.192, 0.3734, 0.5328]], "relaxed_in": "r²SCAN", "starting_structure": "a guess, made by putting other elements into another crystal's structure, and relaxing or resizing it with learned potentials"}, "ground_state": {"method": "r²SCAN", "program": "our DFT code", "energy_above_hull_meV_per_atom": 0, "magnetic_order_without_4f_moments": "none"}, "notes_on_the_results": {"notes": ["The remaining notes are on the crystal's structure and ground state.", "The ground state's band edges weren't searched for again with spin–orbit coupling, so its gap with that may be too wide."]}, "run_times": {"this_property": ["Our DFT code, r²SCAN single point with Bader charges (22 atoms, 128 k-points): 64 s on 4 vCPUs (Intel Xeon)."]}}